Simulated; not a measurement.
{"formula": "LaHPo", "space_group": "P-6m2", "property": "band gap", "method": {"name": "HSE06, without phonons or spin–orbit coupling, but for the values that name the coupling", "program": "dft", "known_error": "We have no test against measurement on compounds of Po or At, and in our tests on 56 of Tl, Pb or Bi, HSE06 without spin–orbit coupling missed the measured gap by 0.5 eV on average, and was usually too wide."}, "notes": ["The change that spin–orbit coupling makes to the gap is from HSE06 made self-consistent with it.", "In our tests on 16 gaps under 4 eV, HSE06 with the coupling was 0.2 eV narrower than measured on average, and it can be 1 eV narrower in an ionic crystal.", "The remaining notes are on the crystal's structure and ground state.", "Nearly all the compounds of Po from which the hull is built are copies of like elements' compounds, so a missing competing phase is likelier than usual."], "structure": {"cell": {"a": 4.294, "c": 4.568}, "sites": [["La", "1a", 0, 0, 0], ["H", "1c", "1/3", "2/3", 0], ["Po", "1f", "2/3", "1/3", 0.5]], "relaxed_in": "r²SCAN", "starting_structure": "a guess, made by putting other elements into another crystal's structure, with its cell estimated from like compounds, by learned potentials and a fit to DFT's volumes"}, "values": {"band_gap_eV": 2.24, "gap_type": "indirect", "valence_top_at": "A", "conduction_bottom_at": "Γ", "least_direct_gap_eV": 2.53, "least_direct_gap_at": "Γ", "band_gap_with_spin_orbit_eV": 1.54, "least_direct_gap_with_spin_orbit_eV": 1.92}, "ground_state": {"method": "r²SCAN", "program": "dft", "energy_above_hull_meV_per_atom": 0, "band_gap_eV": 1.93, "band_gap_with_spin_orbit_eV": 1.34, "magnetic_order": "none"}, "run_times": {"this_property": ["HSE06 single point with band energies, 2 runs (3 atoms): 5 s (4×4×4 k-mesh, bands at 1 k-point) and 14 s (135 k-points, bands at 5 k-points) on 16 vCPUs (Intel Xeon).", "HSE06+SOC single point with band energies (3 atoms, 4×4×4 k-mesh, bands at 1 k-point): 33 s on 16 vCPUs (Intel Xeon).", "Together these used 14 vCPU-minutes."]}}